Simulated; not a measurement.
{"property": "how strain changes a point defect's energies", "host": "bixbyite Y2O3", "formula": "Y2O3", "defect": "Al on a site of Y paired with Zr on a site of Y", "symbol": "Al_Y–Zr_Y", "method": "Plane-wave PAW DFT, in a supercell of 160 sites with one k-point away from Γ, Gaussian smearing of 0.01 eV and no symmetry, at 0 K and without vibrations, dispersion or spin–orbit coupling. Each charge starts from its own lowest site, structure and spin, which a search of many sites, rebonded shapes and random moves had found in r²SCAN and HSE06, without strain and with an older build. HSE06 relaxed the atoms to 0.005 eV/Å without strain, and to 0.01 at each strain of the series. DD-r²SCAN and r²SCAN each moved the atoms again, without strain. Each method has its own lattice and elastic constants, and its cutoff's middle is 510 eV in HSE06, 570 eV in DD-r²SCAN and 570 eV in r²SCAN. DD-r²SCAN is a dielectric-dependent global hybrid on r²SCAN, whose 26.7% of exact exchange is the inverse of r²SCAN's optical permittivity. Each relaxed cell was searched for lower electronic states, with an open shell's net spin held. A strained one starts from the unstrained structure and magnetic order, so another form may come lower under strain. Dipoles come from the stress less the perfect supercell's, averaged over the defect's own symmetry. Charged formation energies have Kumagai and Oba's correction, with r²SCAN's static permittivity and its slope in the strain. Their dipoles take the band edge's own slope, in place of the program's estimated offset.", "known_error": "Against measurements, and as a share of their mean size, HSE06 missed the volumes of 12 dopants in Si, Ge, GaAs and diamond by 20% on average, the pressure shifts of 16 levels in Si, Ge, GaAs and InP by 19%, and the traceless dipoles of 6 defects in Si and diamond by 26%, with every clear sign right. Most of those levels' shifts are largely the band's own. No other host was checked, and so no oxide or nitride.", "definitions": "Strain and stress are positive in tension. The conventional cell's a lies along x and its b in the plane of x and y, and tensors are listed as xx, yy, zz, yz, xz and xy. The elastic dipole is minus the formation energy's slope in the strain, with the atoms' chemical potentials fixed. The relaxation volume is that energy's slope in the pressure, where 1 Å³ is 6.24 meV/GPa. It's the crystal's change of volume at a fixed number of sites. An atom's listed neighbours are only its nearest, and may leave out bonds that are over about a tenth longer. A charged defect's values depend on where its electrons go, and have the Fermi level tied to the valence band's top unless they name the conduction band. Where a strain splits either edge, dipoles and slopes take its mean, while the series takes the highest valence state and the lowest conduction one. Under biaxial strain the crystal is a film on the named plane with a free face, and under uniaxial stress a bar along the named direction with free sides, both by linear elasticity. Slopes are for the printed orientation under each equivalent plane or direction. The series takes at each sign the one that lowers the energy most, as if the defect could turn. Each charge is oriented and turned by itself, so the difference of two charges' printed slopes needn't be a level's. The values hold only for the printed form and its copies under the host's symmetry. Any form on an unlike site or along an unlike bond wasn't strained, though it can lie close in energy and have slopes of the other sign.", "notes": ["By the search it can also take the charge -1, at which it wasn't strained.", "All the methods share a supercell and k-point that needn't have the host's symmetry. Where an unpaired electron has nearly equal orbitals to choose from, that can pick one or turn the dipole.", "In HSE06 the charge 0 has a carrier that is only weakly bound, and spreads over many atoms. Its dipole's shape and axis may follow the supercell and its k-point, so those, its slopes and its series away from pure pressure are unreliable in every method."], "host_crystal": {"space_group": "Ia-3", "a_b_c_Å": {"HSE06": [10.587, 10.587, 10.587], "DD-r²SCAN": [10.566, 10.566, 10.566], "r²SCAN": [10.609, 10.609, 10.609]}, "volume_per_atom_Å3": {"HSE06": 14.83, "DD-r²SCAN": 14.75, "r²SCAN": 14.93}, "bulk_modulus_GPa": {"HSE06": 149, "DD-r²SCAN": 156, "r²SCAN": 149}, "elastic_constants_in_HSE06_GPa": {"C11": 226, "C12": 110, "C44": 76}, "band_gap_eV": {"HSE06": 5.69, "DD-r²SCAN": 6.87, "r²SCAN": 4.67}, "gap_under_pressure_meV_per_GPa": {"HSE06": 28.9, "DD-r²SCAN": 29.2, "r²SCAN": 27.2}, "dipole_to_add_per_unit_charge_for_the_conduction_band_in_HSE06_eV": [4.3, 4.3, 4.3, 0.0, 0.0, 0.0]}, "states": [{"charge": 2, "net_spin_μB": 1, "structure_in_HSE06": {"point_group_within_0.04_Å": "1", "in_words": "One Zr has 6 O at 2.01 to 2.31 Å, and lies on a site of Y, which in the perfect crystal has 6 neighbours at a mean 2.28 Å. One Al has 4 O at 1.84 to 1.86 Å, and lies 0.27 Å from a site of Y, which in the perfect crystal has 6 neighbours at a mean 2.28 Å. The host's other largest moves are O by 0.55 Å, O by 0.51 Å, O by 0.38 Å and O by 0.35 Å. The largest moments, in μB, are 0.76 on O.", "nearest_atoms_Å": ["Zr 0.01 1.32 -1.14", "Al -0.02 -1.32 1.13", "O 1.13 -2.37 2.12", "O 1.12 -0.23 0.18", "O -0.94 -0.20 2.30", "O -0.92 -2.58 0.10", "O -1.54 0.16 -0.59", "O -1.00 2.30 -2.67", "O 1.14 0.34 -2.63", "O 1.56 2.57 -0.40", "O -1.15 2.74 0.10", "O -1.74 -2.78 2.94"]}, "Bader_charges_and_volumes_in_HSE06": "Zr +2.68 e and 10.7 Å³; Al +2.55 e and 3.8 Å³; the perfect host's O -1.49 e and 16.2 Å³; the perfect host's Y +2.23 e and 12.8 Å³", "elastic_dipole_eV": {"HSE06": [-17.9, -15.6, -16.4, -1.2, 1.0, 0.1], "DD-r²SCAN": [-18.9, -16.7, -17.7, -1.3, 0.9, 0.1], "r²SCAN": [-18.2, -16.1, -16.5, -1.6, 0.9, 0.0]}, "relaxation_volume_Å3": {"HSE06": -17.9, "DD-r²SCAN": -18.2, "r²SCAN": -18.2}, "relaxation_volume_with_the_Fermi_level_at_the_conduction_band_Å3": {"HSE06": -8.6, "DD-r²SCAN": -8.9, "r²SCAN": -9.5}, "slopes_of_the_formation_energy": {"meV_per_%_of_biaxial_strain": {"(0 0 1)": {"HSE06": 174, "DD-r²SCAN": 180, "r²SCAN": 177}, "(0 1 0)": {"HSE06": 190, "DD-r²SCAN": 200, "r²SCAN": 185}, "(1 0 0)": {"HSE06": 145, "DD-r²SCAN": 154, "r²SCAN": 144}}, "meV_per_%_of_strain_under_uniaxial_stress": {"[1 1 0]": {"HSE06": 69, "DD-r²SCAN": 72, "r²SCAN": 71}, "[1 -1 0]": {"HSE06": 71, "DD-r²SCAN": 74, "r²SCAN": 71}, "[1 0 -1]": {"HSE06": 88, "DD-r²SCAN": 92, "r²SCAN": 85}, "[1 0 1]": {"HSE06": 65, "DD-r²SCAN": 70, "r²SCAN": 64}, "[0 1 -1]": {"HSE06": 44, "DD-r²SCAN": 47, "r²SCAN": 39}, "[0 1 1]": {"HSE06": 72, "DD-r²SCAN": 78, "r²SCAN": 76}}}}, {"charge": 1, "net_spin_μB": 0, "structure_in_HSE06": {"point_group_within_0.1_Å": "1", "in_words": "One Zr has 6 O at 2.01 to 2.21 Å, and lies on a site of Y, which in the perfect crystal has 6 neighbours at a mean 2.28 Å. One Al has 4 O at 1.81 to 1.91 Å, and lies 0.51 Å from a site of Y, which in the perfect crystal has 6 neighbours at a mean 2.28 Å. The host's other largest moves are O by 0.47 Å, O by 0.46 Å, O by 0.44 Å and O by 0.36 Å.", "nearest_atoms_Å": ["Zr -1.29 -1.54 -0.04", "Al 1.28 1.54 0.04", "O 2.62 2.29 -0.93", "O 0.43 2.54 1.29", "O 2.31 0.23 0.85", "O 0.03 2.11 -1.28", "O -0.01 -0.90 -1.45", "O -0.54 -0.34 1.44", "O -2.62 -0.14 -0.95", "O 0.03 -2.98 0.90", "O -2.28 -2.90 -1.45", "O -2.73 -2.54 1.30"]}, "Bader_charges_and_volumes_in_HSE06": "Zr +2.69 e and 10.4 Å³; Al +2.55 e and 4.2 Å³", "elastic_dipole_eV": {"HSE06": [-14.3, -13.5, -15.3, 5.2, -3.4, 6.0], "DD-r²SCAN": [-15.5, -14.6, -16.4, 5.3, -3.5, 6.2], "r²SCAN": [-14.6, -13.7, -15.4, 5.0, -3.4, 5.8]}, "relaxation_volume_Å3": {"HSE06": -15.4, "DD-r²SCAN": -15.9, "r²SCAN": -15.7}, "relaxation_volume_with_the_Fermi_level_at_the_conduction_band_Å3": {"HSE06": -10.8, "DD-r²SCAN": -11.2, "r²SCAN": -11.3}, "slopes_of_the_formation_energy": {"meV_per_%_of_biaxial_strain": {"(0 0 1)": {"HSE06": 128, "DD-r²SCAN": 137, "r²SCAN": 128}, "(0 1 0)": {"HSE06": 163, "DD-r²SCAN": 173, "r²SCAN": 162}, "(1 0 0)": {"HSE06": 148, "DD-r²SCAN": 156, "r²SCAN": 144}}, "meV_per_%_of_strain_under_uniaxial_stress": {"[1 1 0]": {"HSE06": -20, "DD-r²SCAN": -19, "r²SCAN": -18}, "[1 -1 0]": {"HSE06": 123, "DD-r²SCAN": 129, "r²SCAN": 121}, "[1 0 -1]": {"HSE06": 25, "DD-r²SCAN": 28, "r²SCAN": 24}, "[1 0 1]": {"HSE06": 107, "DD-r²SCAN": 112, "r²SCAN": 106}, "[0 1 -1]": {"HSE06": 121, "DD-r²SCAN": 126, "r²SCAN": 118}, "[0 1 1]": {"HSE06": -3, "DD-r²SCAN": 0, "r²SCAN": -2}}}}, {"charge": 0, "net_spin_μB": 1, "structure_in_HSE06": {"point_group_within_0.04_Å": "1", "in_words": "One Al has 4 O at 1.82 to 1.86 Å, and lies 0.49 Å from a site of Y, which in the perfect crystal has 6 neighbours at a mean 2.28 Å. One Zr has 6 O at 2.01 to 2.23 Å, and lies on a site of Y, which in the perfect crystal has 6 neighbours at a mean 2.28 Å. The host's other largest moves are O by 0.55 Å, O by 0.47 Å and O by 0.41 Å.", "nearest_atoms_Å": ["Al -1.32 -1.49 -0.01", "Zr 1.32 1.49 0.01", "O 0.16 -2.29 0.71", "O -2.44 -2.14 1.27", "O -1.92 -2.56 -1.37", "O -2.10 0.01 -0.78", "O 0.84 0.14 -1.40", "O 0.23 0.44 1.45", "O 2.91 0.43 0.95", "O 2.88 2.61 -0.96", "O 0.61 3.10 1.31", "O 0.09 2.73 -1.38"]}, "elastic_dipole_eV": {"HSE06": [-12.9, -8.1, -15.9, 4.5, -3.9, 4.1], "DD-r²SCAN": [-14.2, -9.1, -17.0, 4.7, -3.9, 4.2], "r²SCAN": [-13.5, -8.8, -16.1, 4.3, -3.6, 3.9]}, "relaxation_volume_Å3": {"HSE06": -13.2, "DD-r²SCAN": -13.8, "r²SCAN": -13.8}, "slopes_of_the_formation_energy": {"meV_per_%_of_biaxial_strain": {"(0 0 1)": {"HSE06": 54, "DD-r²SCAN": 63, "r²SCAN": 60}, "(0 1 0)": {"HSE06": 209, "DD-r²SCAN": 221, "r²SCAN": 208}, "(1 0 0)": {"HSE06": 114, "DD-r²SCAN": 119, "r²SCAN": 113}}, "meV_per_%_of_strain_under_uniaxial_stress": {"[1 1 0]": {"HSE06": -27, "DD-r²SCAN": -25, "r²SCAN": -23}, "[1 -1 0]": {"HSE06": 70, "DD-r²SCAN": 76, "r²SCAN": 71}, "[1 0 -1]": {"HSE06": 37, "DD-r²SCAN": 43, "r²SCAN": 40}, "[1 0 1]": {"HSE06": 131, "DD-r²SCAN": 136, "r²SCAN": 127}, "[0 1 -1]": {"HSE06": 100, "DD-r²SCAN": 104, "r²SCAN": 97}, "[0 1 1]": {"HSE06": -9, "DD-r²SCAN": -8, "r²SCAN": -6}}}}], "levels": [{"transition": "(+2/+1)", "notes": ["These charges' lowest forms are different centres, on unlike sites, along unlike axes or with their parts exchanged. So this level and its shifts hold only if the defect can move from one to the other."], "above_the_valence_band_eV": {"HSE06": 0.69, "DD-r²SCAN": 1.45, "r²SCAN": 0.09}, "growth_of_its_distance_from_the_valence_band_meV_per_GPa": {"HSE06": 15, "DD-r²SCAN": 14, "r²SCAN": 16}, "growth_of_its_distance_from_the_conduction_band_meV_per_GPa": {"HSE06": 14, "DD-r²SCAN": 15, "r²SCAN": 11}}, {"transition": "(+1/0)", "notes": ["These charges' lowest forms are different centres, on unlike sites, along unlike axes or with their parts exchanged. So this level and its shifts hold only if the defect can move from one to the other."], "above_the_valence_band_eV": {"HSE06": 5.05, "DD-r²SCAN": 5.8, "r²SCAN": 4.24}, "growth_of_its_distance_from_the_valence_band_meV_per_GPa": {"HSE06": 14, "DD-r²SCAN": 13, "r²SCAN": 12}, "growth_of_its_distance_from_the_conduction_band_meV_per_GPa": {"HSE06": 15, "DD-r²SCAN": 16, "r²SCAN": 15}}], "agreement_of_the_methods": "Each of the defect's volumes and slopes has 3 methods. Of the 35 that aren't close to zero, they agree on every sign, and their range is a median 7% of the largest size. They agree on the order of the charges' volumes.", "series_in_HSE06": {"hydrostatic_pressure": {"volume_change_%": [-1.5, 0.0, 1.5], "pressure_GPa": [2.31, 0.0, -2.16], "band_gap_eV": [5.75, 5.685, 5.621], "charge_+2": {"change_in_formation_energy_meV": [-254, 0, 239], "the_same_at_the_conduction_band_meV": [-125, 0, 110], "mean_distance_from_Zr_to_its_5_nearest_O_Å": [2.098, 2.106, 2.113], "mean_distance_from_Al_to_its_4_nearest_O_Å": [1.846, 1.851, 1.856]}, "charge_+1": {"change_in_formation_energy_meV": [-222, 0, 205], "the_same_at_the_conduction_band_meV": [-157, 0, 141], "mean_distance_from_Zr_to_its_6_nearest_O_Å": [2.119, 2.127, 2.135], "mean_distance_from_Al_to_its_4_nearest_O_Å": [1.846, 1.849, 1.852]}, "charge_0": {"change_in_formation_energy_meV": [-197, 0, 174], "mean_distance_from_Al_to_its_4_nearest_O_Å": [1.839, 1.837, 1.837], "mean_distance_from_Zr_to_its_6_nearest_O_Å": [2.124, 2.132, 2.14]}, "(+2/+1)_between_different_centres_above_the_valence_band_eV": [0.719, 0.687, 0.653], "(+1/0)_between_different_centres_above_the_valence_band_eV": [5.071, 5.046, 5.015]}, "biaxial_strain_on_(0 0 1)_unless_another_is_named": {"strain_%": [-2.0, -1.0, 0.0, 1.0, 2.0], "stress_GPa": [-4.82, -2.34, 0.0, 2.22, 4.31], "volume_change_per_unit_strain": 1.02, "band_gap_eV": [5.732, 5.714, 5.685, 5.617, 5.537], "rise_of_the_valence_top_beyond_its_mean_slope_meV": [33, 13, 0, 23, 56], "charge_+2": {"plane": ["(0 1 0)", "(0 1 0)", null, "(1 0 0)", "(1 0 0)"], "change_in_formation_energy_meV": [-378, -179, 0, 178, 358], "the_same_at_the_conduction_band_meV": [-285, -122, 0, 41, 62], "mean_distance_from_Zr_to_its_5_nearest_O_Å": [2.093, 2.1, 2.106, 2.109, 2.112], "mean_distance_from_Al_to_its_4_nearest_O_Å": [1.843, 1.847, 1.851, 1.853, 1.856]}, "charge_+1": {"plane": ["(0 1 0)", "(0 1 0)", null, "(0 0 1)", "(0 0 1)"], "change_in_formation_energy_meV": [-314, -155, 0, 143, 282], "the_same_at_the_conduction_band_meV": [-268, -126, 0, 74, 134], "mean_distance_from_Zr_to_its_6_nearest_O_Å": [2.115, 2.121, 2.127, 2.13, 2.134], "mean_distance_from_Al_to_its_4_nearest_O_Å": [1.84, 1.844, 1.849, 1.849, 1.849]}, "charge_0": {"plane": ["(0 1 0)", "(0 1 0)", null, "(0 0 1)", "(0 0 1)"], "change_in_formation_energy_meV": [-421, -210, 0, 39, 50], "mean_distance_from_Al_to_its_4_nearest_O_Å": [1.825, 1.831, 1.837, 1.831, 1.827], "mean_distance_from_Zr_to_its_6_nearest_O_Å": [2.119, 2.125, 2.132, 2.136, 2.141]}, "(+2/+1)_between_different_centres_above_the_valence_band_eV": [0.751, 0.711, 0.687, 0.652, 0.61], "(+1/0)_between_different_centres_above_the_valence_band_eV": [4.939, 4.991, 5.046, 4.942, 4.815]}, "uniaxial_stress_along_[1 1 0]_unless_another_is_named": {"strain_%": [-1.0, 0.0, 1.0], "stress_GPa": [-1.86, 0.0, 1.8], "volume_change_per_unit_strain": 0.41, "band_gap_eV": [5.696, 5.685, 5.658], "rise_of_the_valence_top_beyond_its_mean_slope_meV": [5, 0, 8], "charge_+2": {"direction": ["[1 0 -1]", null, "[0 1 -1]"], "change_in_formation_energy_meV": [-85, 0, 54], "the_same_at_the_conduction_band_meV": [-63, 0, -1], "mean_distance_from_Zr_to_its_5_nearest_O_Å": [2.103, 2.106, 2.105], "mean_distance_from_Al_to_its_4_nearest_O_Å": [1.848, 1.851, 1.852]}, "charge_+1": {"direction": ["[1 -1 0]", null, "[1 1 0]"], "change_in_formation_energy_meV": [-119, 0, -17], "the_same_at_the_conduction_band_meV": [-109, 0, -44], "mean_distance_from_Zr_to_its_6_nearest_O_Å": [2.125, 2.127, 2.127], "mean_distance_from_Al_to_its_4_nearest_O_Å": [1.845, 1.849, 1.845]}, "charge_0": {"direction": ["[1 0 1]", null, "[1 1 0]"], "change_in_formation_energy_meV": [-132, 0, -35], "mean_distance_from_Al_to_its_4_nearest_O_Å": [1.834, 1.837, 1.83], "mean_distance_from_Zr_to_its_6_nearest_O_Å": [2.129, 2.132, 2.133]}, "(+2/+1)_between_different_centres_above_the_valence_band_eV": [0.652, 0.687, 0.616], "(+1/0)_between_different_centres_above_the_valence_band_eV": [5.034, 5.046, 5.028]}}, "run_times": ["HSE06 relaxation and search for lower states of the perfect supercell, in the DFT code (160 atoms): 39 s on one H200.", "HSE06 relaxation and search for lower states, in the DFT code, 3 runs (160 atoms): 44 to 48 s each on one H100.", "HSE06 relaxations and searches for lower states under strain of the perfect supercell, in the DFT code, 6 runs (160 atoms): 63 to 134 s each on one H200.", "HSE06 relaxations and searches for lower states under strain of the perfect supercell, in the DFT code, 3 runs (160 atoms): 72 to 123 s each on one H100.", "HSE06 relaxations and searches for lower states under strain, in the DFT code, 3 runs (160 atoms): 247 to 330 s each on one H100.", "DD-r²SCAN relaxation and search for lower states of the perfect supercell, in the DFT code (160 atoms): 51 s on one H200.", "DD-r²SCAN relaxation and search for lower states, in the DFT code, 3 runs (160 atoms): 61 to 93 s each on one H100.", "r²SCAN relaxation and search for lower states of the perfect supercell, in the DFT code (160 atoms): 117 s on 16 vCPUs (AMD EPYC).", "r²SCAN relaxation and search for lower states, in the DFT code, 3 runs (160 atoms): 227 to 735 s each on 16 vCPUs (Intel Xeon 6975P-C, Intel Xeon Platinum 8488C)."]}